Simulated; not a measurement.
{"series": "Single impacts of Cl on a free monolayer of h-BN, along the normal, aimed at point 1 of an evenly scattered sequence", "what_changes": "the impact's energy", "about": "These values are gathered from the members' own records, and the series may have further members that aren't given here. A pair of members is compared in the methods that have both. The methods disagree on it if two put it in opposite orders, each by more than any stated margin, and it's otherwise too close to tell if one is within that margin. Signs are counted likewise. A percentage is null where the mean size is within the margin. Agreement between methods doesn't show that they're right.", "quantities": [{"quantity": "the share of its energy that the projectile takes away, in %", "methods_and_checks": ["Each value is from one trajectory of a neutral atom into a slab at rest, by Born–Oppenheimer dynamics in VASP in the functional that is named. It hasn't been checked against measurements. The periodic cells are small, which can change what leaves and the damage. Such cells were tested against much larger ones with Ar, on a learned potential. Where either cell lost an atom off its top, both lost as many in about 70%. The counts of broken bonds differed by 28% of their mean. Bonds are judged by distance."], "members": [{"member": "5 eV", "note": "In r²SCAN: The Cl is reflected, but lacks 0.12 eV along the normal to get away, and so would fall back, which wasn't followed. Nothing else leaves within 225 fs. No bond is left broken or new. Its own record lists a doubt.", "r²SCAN": 0.0}, {"member": "25 eV", "note": "In r²SCAN: The Cl is reflected, but lacks 0.14 eV along the normal to get away, and so would fall back, which wasn't followed. Nothing else leaves within 375 fs. No bond is left broken or new. Its own record lists a doubt.", "r²SCAN": 0.0}]}, {"quantity": "the projectile's greatest depth beneath the host's highest atom, in Å", "methods_and_checks": ["Each value is from one trajectory of a neutral atom into a slab at rest, by Born–Oppenheimer dynamics in VASP in the functional that is named. It hasn't been checked against measurements."], "members": [{"member": "5 eV", "note": "Its own record lists a doubt.", "r²SCAN": -1.44}, {"member": "25 eV", "note": "Its own record lists a doubt.", "r²SCAN": -0.18}]}, {"quantity": "the greatest kinetic energy of any of the slab's atoms, in eV", "methods_and_checks": ["Each value is from one trajectory of a neutral atom into a slab at rest, by Born–Oppenheimer dynamics in VASP in the functional that is named. It hasn't been checked against measurements."], "members": [{"member": "5 eV", "note": "Its own record lists a doubt.", "r²SCAN": 1.59}, {"member": "25 eV", "note": "Its own record lists a doubt.", "r²SCAN": 8.45}]}, {"quantity": "the potential energy at the step with the greatest force on the projectile, in eV", "methods_and_checks": ["Single points in VASP on structures from one r²SCAN trajectory for each member, counted from the slab at rest and the projectile far away. All the methods share those structures, and what an impact leaves is partly chance, so their agreement doesn't make a jump between members a trend. No such energy has been checked against a measurement."], "members": [{"member": "5 eV", "note": "Its own record lists a doubt.", "r²SCAN": 2.7, "r²SCAN+rVV10": 2.56, "PBEsol": 2.14, "RPBE": 3.07}, {"member": "25 eV", "note": "Its own record lists a doubt.", "r²SCAN": 11.79, "r²SCAN+rVV10": 11.64, "PBEsol": 10.91, "RPBE": 12.23}], "agreement": {"margin": 0.2, "all methods": {"on_each_member's_sign": {"agree": 2, "disagree": 0}, "on_each_pair's_order": {"agree": 1, "disagree": 0}}, "r²SCAN+rVV10 against r²SCAN": {"on_each_member's_sign": {"agree": 2, "disagree": 0}, "on_each_pair's_order": {"agree": 1, "disagree": 0}, "mean_difference": -0.145, "mean_absolute_difference_as_percent_of_the_mean_size": 2.0, "mean_absolute_difference_in_changes_between_members_as_percent_of_their_mean_size": 0.1}, "PBEsol against r²SCAN": {"on_each_member's_sign": {"agree": 2, "disagree": 0}, "on_each_pair's_order": {"agree": 1, "disagree": 0}, "mean_difference": -0.72, "mean_absolute_difference_as_percent_of_the_mean_size": 9.9, "mean_absolute_difference_in_changes_between_members_as_percent_of_their_mean_size": 3.5}, "RPBE against r²SCAN": {"on_each_member's_sign": {"agree": 2, "disagree": 0}, "on_each_pair's_order": {"agree": 1, "disagree": 0}, "mean_difference": 0.405, "mean_absolute_difference_as_percent_of_the_mean_size": 5.6, "mean_absolute_difference_in_changes_between_members_as_percent_of_their_mean_size": 0.8}}}]}